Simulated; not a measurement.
{"formula": "Hf2In", "space_group": "I4/mmm", "property": "orbital make-up of the electronic states", "method": {"name": "r²SCAN, with Löwdin's projections of the states", "program": "our DFT code", "known_error": "In our tests on 61 crystals, our DFT code and VASP agreed within 0.05 eV on a centre and 1 point on a share nine times in ten, but another choice of orbitals often changes a share by 10 to 60% of itself, and typically moves a centre by 0.1 eV, or by 0.3 for an early metal's d and 0.7 for a metal's p."}, "notes": ["Our DFT code projects the states on free atoms' orbitals, made orthogonal by Löwdin's method, and our own script averages over energy, so counts and shares are approximate.", "A shell's centre is the mean energy of the middle 80% of its filled states, over all its element's atoms, and its marks are the means around their 10% and 90% points. Its count includes its share of the bonds, so a formally empty shell has one too.", "Energies are from the Fermi level, and states are counted down to −17 eV. A shell may have gaps between its marks, so its centre is a mean and needn't be a level. Weight in a distant band can pull a mark far out, and the centre too.", "Densities of states are of both spins, and are converged to about 5%, except beside narrow peaks and in dips. Those at the Fermi level are averaged over about 0.1 eV, so beside a steep edge they take in its tail.", "The rest of the states lies in shells that aren't named, such as most elements' outer s, or in no orbital, as between the atoms. Most metals' empty p shells aren't projected on, so their neighbours' counts and shares take in part of that weight.", "These states are calculated without spin–orbit coupling, which would split Hf 5d and In 5p."], "values": {"filled_shells": {"Hf 5d": {"electrons_per_atom": 3.0, "centre_eV": -1.79, "lower_mark_eV": -4.0, "upper_mark_eV": -0.4}, "In 5s": {"electrons_per_atom": 1.0, "centre_eV": -6.18, "lower_mark_eV": -8.8, "upper_mark_eV": -2.7}, "In 5p": {"electrons_per_atom": 2.3, "centre_eV": -3.01, "lower_mark_eV": -6.9, "upper_mark_eV": -0.6}}, "states_at_the_fermi_level_per_eV_per_atom": 0.9, "mean_states_per_eV_per_atom_in_ranges_from_the_fermi_level": {"−1.5 to 0 eV": 0.8, "−0.3 to 0 eV": 0.8, "0 to 0.3 eV": 0.9, "0 to 1.5 eV": 0.68}, "shares_at_the_fermi_level_percent": {"Hf 5d": 76, "In 5p": 16, "In 5s": 2, "the rest": 5}, "states_at_the_fermi_level_per_eV_per_atom_of_its_element": {"Hf 5d": 1.03, "In 5s": 0.06, "In 5p": 0.43}}, "structure": {"cell": {"a": 3.091, "c": 13.8}, "sites": [["Hf", "4e", 0, 0, 0.329], ["In", "2a", 0, 0, 0]], "relaxed_in": "r²SCAN", "starting_structure": "a guess, made by putting other elements into another crystal's structure, and relaxing or resizing it with learned potentials"}, "ground_state": {"method": "r²SCAN", "program": "our DFT code", "energy_above_hull_meV_per_atom": 0, "magnetic_order": "none"}, "notes_on_the_results": {"notes": ["Within 1.5 eV of the Fermi level the density of states, per eV and atom and averaged over about 0.1 eV, is highest (1.20) at +1.10 eV. Within 1.5 eV of the Fermi level it is lowest (0.32) at +0.65 eV."]}, "run_times": {"this_property": ["Our DFT code, r²SCAN single point with density of states (3 atoms, 12×12×12 k-mesh, 22×22×22 k-mesh for the density of states): 43 s on 4 vCPUs (AMD EPYC)."]}}